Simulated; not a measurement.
{"material": "Fd-3m Bi₂Ru₂O₇(111) on P4/nmm LaOF(101)", "family": "metals on semiconductors and insulators", "design": {"substrate": "LaOF", "film": "Bi2Ru2O7", "fit": 1}, "method": "One abrupt interface between two stoichiometric slabs in vacuum, at 0 K, with the film strained to the substrate. Indices are on the axes of each space group's standard setting. Each crystal was relaxed beforehand in r²SCAN+rVV10 in VASP. The learned potential PET-MAD ranked its faces and endings, and with D3 chose the arrangement, and but for magnetic metals and some other magnets set the film's thinning and inner displacements and each slab's far face, which DFT holds as they are. r²SCAN+rVV10 in our DFT code (PAW, 480 eV, dipole correction) relaxed up to 6 Å on each side of the interface, and the same atoms of each slab alone, for up to three pairs of endings. The values are those of the pair with the highest work of separation less the cost of its two cuts, which is the potential's less what the bare slabs gain in DFT. Band edges are those of the unstrained bulk crystals in HSE06, plus any spin–orbit shift from r²SCAN in VASP, lined up by the atoms' potentials in each slab's middle, and followed to the interface along any field there.", "check_against_measurements": {"summary": "The barriers were compared with published measurements on 249 pairs, whatever face was measured and with a pair's two barriers related by its measured gap, and were 0.45 eV off for electrons and 0.53 for holes (root mean square), with the largest misses on wide gaps. Their differences between two substrates under one metal beat predicting none, though for electrons only narrowly without the gaps of over 5 eV, but those between two metals on one substrate didn't: they were 0.44 eV off against 0.38, though 70% of those measured at 0.2 eV or more had the right sign. The works were compared with those of 62 pairs, mostly from liquid drops on ceramics or glass and then raised by 28% (the median by which the solid metals' calculated surface energies exceed their liquids' measured surface tensions), and were 0.76 J/m² too high on average, most of all on nitrides, SiC and diamond, and their differences were worse than predicting none (1.04 against 0.54 J/m²). The dipole is unchecked. Where two metals' barriers were calculated to differ by 0.65 eV or more, the measured difference was typically a third of that, so a ranking of metals is the calculation's, and may not hold in real contacts. The 25 electron barriers that were calculated at 0.6 eV or less, with 1.5 eV or more for holes, were 0.5 eV too low on average. About a fifth of the library was added after this comparison: most of its magnets, ordered alloys and semimetals, every crystal of over 24 atoms, and those with Pr, Nd or a noble gas. Eleven electron barriers with those metals, seven of them Cr's, were then 0.77 eV off, or 0.43 without Cr on BN, which was 2.2 eV too low. Three more were stopped unfinished.", "properties": {"electron barrier": {"bar": "missed, with an error in a change of substrate of 0.63 eV, against a bar of 0.40 and 1.31 for predicting no change", "least_change_taken_as_resolved": "0.65 eV"}, "hole barrier": {"bar": "missed, with an error in a change of substrate of 0.80 eV, against a bar of 0.40 and 1.71 for predicting no change", "least_change_taken_as_resolved": "0.8 eV"}}, "failed": {"a barrier's change between two metals on one substrate": "an error of 0.44 eV, against a bar of 0.40 and 0.38 for predicting no change", "work of separation": "an error in a change of 1.04 J/m², against a bar of 0.45 and 0.54 for predicting no change"}}, "known_limit": "Against measurements of liquid metals on crystals with a gap, this method's works of separation did worse than predicting no change. They are those of ideal, clean faces, and can be many times the measured ones, above all on diamond, SiC and nitrides.", "warnings": ["Nothing tests how far the two crystals would react in time, or whether this interface could be grown. Other faces, endings or oxygen contents can give very different values."], "caution": "Some of these results are doubtful; see the notes after them.", "substrate": {"formula": "LaOF", "space_group": "P4/nmm", "lattice_lengths_A": [4.059, 4.059, 5.797], "face": "(101)", "cells_in_the_ending": 1, "outer_planes_before_relaxing": "OF, La₂ at 0.8 Å, OF at 1.7 Å", "on_the_relaxed_bare_face": "each element's outermost atom lies at a depth of 0.0 Å for O, 0.0 Å for F and 0.7 Å for La", "hse06_gap_eV": 6.39, "r2scan_rvv10_gap_without_spin_orbit_coupling_eV": 5.02, "spin_orbit_coupling_included": true, "bare_ionisation_energy_eV": 6.68, "bare_electron_affinity_eV": 0.29}, "film": {"formula": "Bi2Ru2O7", "space_group": "Fd-3m", "lattice_lengths_A": [10.266, 10.266, 10.266], "face": "(111)", "cells_in_the_ending": 1, "outer_planes_before_relaxing": "O₄, Bi₃Ru at 1.0 Å, O₄ at 2.0 Å", "on_the_relaxed_bare_face": "each element's outermost atom lies at a depth of 0.0 Å for Bi, 0.2 Å for O and 1.3 Å for Ru", "note": "The lattice lengths are the unstrained crystal's, and the bare levels the strained film's.", "bare_work_function_eV": 5.12}, "fit": "2 cells of Bi₂Ru₂O₇(111) on 3 of LaOF(101), with [10-1] along [10-1], in 86.2 Å² and 196 atoms; the film is strained by −2.5% and −3.2% in the plane and +3.2% along its normal", "values": {"electron_barrier_eV": 4.07, "hole_barrier_eV": 2.32, "work_of_separation_J_per_m2": 0.88, "shortest_distance_across_A": 2.17, "interface_dipole_eV": 0.77}, "standard_errors": {}, "definitions": {"electron_barrier_eV": "The substrate's conduction edge less the Fermi level.", "hole_barrier_eV": "The Fermi level less the substrate's valence edge.", "work_of_separation_J_per_m2": "The energy to part the interface into two relaxed slabs, with the film still strained.", "shortest_distance_across_A": "The shortest distance between an atom of the substrate and one of the film.", "interface_dipole_eV": "How far joining raises the film's levels against the substrate's, from where a common vacuum level puts them."}, "search": ["the learned potential PET-MAD, with D3's dispersion, relaxed 32 placings of 2 pairs of endings, and has a work of separation of 0.94 J/m² for this one", "LaOF ends, before relaxing and in one cell of its face, in OF, La₂ at 0.8 Å, OF at 1.7 Å", "Bi₂Ru₂O₇ ends, before relaxing and in one cell of its face, in O₄, Bi₃Ru at 1.0 Å, O₄ at 2.0 Å"], "other_endings": ["in the same DFT with Bi₂Ru₂O₇ ending in O₃, BiRu₃ at 0.5 Å, O₃ at 0.9 Å, O₄ at 2.5 Å, which ranks 0.06 J/m² behind: electron barrier 3.56 eV, hole barrier 2.84 eV, dipole +0.02 eV and work of separation 0.79 J/m², with a bare work function of 3.87 eV for Bi₂Ru₂O₇ and Ru–O nearest across (its joined cell's furthest atom, of F, moved 1.31 Å; less sure, for a rearranged joined cell)"], "bonding": "shortest distance across 2.17 Å (Bi–O, the film's atom first); contacts within 1.17 times their covalent radii and 0.7 Å of both atoms' shortest: Bi–O 4.6 per nm² at 2.17–2.49 Å, O–La 9.3 per nm² at 2.44–3.19 Å", "structure": {"cell_A": [[0.0, 7.077, 0.0], [-12.176, 0.0, 0.0], [0.0, 0.0, 44.8]], "symbols": "O F La La O F O F La La O F O F La La O F O F La La O F O F La La O F O F La La O F O F La La O F O F La La O F O F La La O F O F La La O F O F La La O F O F La La O F O F La La O F O F La La O F O F La La O F O F La La O F O F La La O F O F La La O F O O O Bi Ru Ru Ru O O O O O O O Bi Bi Bi Ru O O O O O O O Bi Ru Ru Ru O O O O O O O Bi Bi Bi Ru O O O O O O O Bi Ru Ru Ru O O O O O O O Bi Bi Bi Ru O O O O O O O Bi Ru Ru Ru O O O O O O O Bi Bi Bi Ru O O O O", "substrate_atoms": 108, "positions_from_the_learned_potential_A": [[-6.09, 1.32, 7.03], [-8.11, 4.91, 7.05], [-8.11, 0.35, 7.71], [-6.09, 3.52, 7.92], [-8.12, 2.5, 8.67], [-6.09, 6.05, 8.7], [-6.09, 3.67, 10.29], [-8.11, 0.15, 10.27], [-8.12, 2.65, 11.02], [-6.09, 5.86, 11.24], [-8.12, 4.84, 11.97], [-6.09, 1.3, 11.97], [-6.09, 6.01, 13.63], [-8.12, 2.47, 13.63], [-8.12, 4.98, 14.35], [-6.09, 1.12, 14.58], [-8.12, 0.09, 15.3], [-6.09, 3.63, 15.3], [-6.09, 1.26, 16.96], [-8.12, 4.8, 16.96], [-8.12, 0.23, 17.68], [-6.09, 3.45, 17.9], [-8.12, 2.42, 18.62], [-6.09, 5.96, 18.62], [-6.09, 3.58, 20.28], [-8.12, 0.05, 20.28], [-8.1, 2.55, 21.02], [-6.12, 5.81, 21.3], [-8.11, 4.69, 21.96], [-6.06, 1.2, 21.92], [-6.27, 6.01, 23.71], [-7.95, 2.2, 23.66], [-8.18, 4.79, 24.36], [-5.93, 1.1, 24.71], [-8.97, 6.64, 25.88], [-5.92, 3.6, 25.33], [-2.03, 1.32, 7.03], [-4.05, 4.91, 7.05], [-4.06, 0.35, 7.71], [-2.03, 3.52, 7.92], [-4.06, 2.5, 8.67], [-2.03, 6.05, 8.7], [-2.03, 3.67, 10.29], [-4.06, 0.15, 10.27], [-4.06, 2.65, 11.02], [-2.03, 5.86, 11.24], [-4.06, 4.84, 11.97], [-2.03, 1.3, 11.97], [-2.03, 6.01, 13.63], [-4.06, 2.47, 13.63], [-4.06, 4.98, 14.35], [-2.03, 1.12, 14.58], [-4.06, 0.09, 15.3], [-2.03, 3.63, 15.3], [-2.03, 1.26, 16.96], [-4.06, 4.8, 16.96], [-4.06, 0.23, 17.68], [-2.03, 3.45, 17.9], [-4.06, 2.42, 18.62], [-2.03, 5.96, 18.62], [-2.03, 3.58, 20.28], [-4.06, 0.05, 20.28], [-4.07, 2.58, 21.03], [-2.01, 5.79, 21.28], [-4.08, 4.83, 22.0], [-2.08, 1.22, 21.92], [-1.87, 5.99, 23.6], [-4.21, 2.47, 23.52], [-4.06, 4.97, 24.36], [-2.0, 1.04, 24.54], [-4.01, 0.1, 24.8], [-2.09, 3.51, 24.69], [-10.15, 1.32, 7.03], [-12.17, 4.91, 7.05], [-12.17, 0.35, 7.71], [-10.15, 3.52, 7.92], [-12.17, 2.5, 8.67], [-10.15, 6.05, 8.7], [-10.15, 3.67, 10.29], [-12.17, 0.15, 10.27], [-0.0, 2.65, 11.02], [-10.15, 5.86, 11.24], [0.0, 4.84, 11.97], [-10.15, 1.3, 11.97], [-10.15, 6.01, 13.63], [0.0, 2.47, 13.63], [0.0, 4.98, 14.35], [-10.15, 1.12, 14.58], [0.0, 0.09, 15.3], [-10.15, 3.63, 15.3], [-10.15, 1.26, 16.96], [0.0, 4.8, 16.96], [0.0, 0.23, 17.68], [-10.15, 3.45, 17.9], [0.0, 2.42, 18.62], [-10.15, 5.96, 18.62], [-10.15, 3.58, 20.28], [0.0, 0.05, 20.28], [-0.0, 2.56, 21.03], [-10.16, 5.76, 21.24], [-12.17, 4.7, 21.99], [-10.1, 1.24, 21.91], [-10.15, 6.02, 23.5], [-0.03, 2.15, 23.51], [-12.15, 4.85, 24.39], [-10.14, 1.04, 24.49], [-12.03, 0.01, 25.39], [-10.18, 3.45, 24.35], [-3.15, 0.21, 37.72], [-0.72, 1.62, 37.77], [-0.69, 5.85, 37.76], [-11.79, 3.6, 37.62], [-2.51, 5.57, 37.19], [-2.53, 1.9, 37.16], [-11.75, 0.18, 37.17], [-1.9, 3.72, 37.09], [-4.39, 2.29, 36.67], [-4.37, 5.12, 37.13], [-2.4, 5.74, 35.26], [-12.03, 0.17, 35.24], [-2.38, 1.65, 35.24], [-11.72, 3.61, 35.53], [-4.61, 1.91, 34.42], [-4.62, 5.55, 34.08], [-1.46, 3.72, 34.09], [-1.56, 0.15, 34.23], [-3.59, 3.68, 33.53], [-0.73, 1.61, 33.15], [-3.21, 0.12, 33.15], [-0.76, 5.77, 33.15], [-1.18, 3.67, 31.75], [-4.79, 1.56, 31.63], [-4.77, 5.73, 31.74], [-3.72, 3.65, 31.18], [-0.53, 1.9, 31.18], [-0.54, 5.43, 31.17], [-3.56, 0.14, 31.21], [-12.1, 0.13, 30.85], [-2.42, 5.73, 30.7], [-2.39, 1.6, 30.74], [-0.3, 2.31, 29.34], [-3.84, 0.15, 29.21], [-0.33, 5.05, 29.29], [-3.86, 3.79, 28.99], [-2.63, 5.52, 28.19], [-2.63, 1.93, 28.25], [-11.86, 0.11, 27.55], [-5.56, 0.16, 28.24], [-2.01, 0.3, 26.94], [-4.61, 1.86, 27.2], [-1.27, 3.67, 27.2], [-4.62, 5.52, 27.13], [-9.24, 3.75, 37.72], [-6.8, 5.16, 37.77], [-6.78, 2.31, 37.76], [-5.7, 0.06, 37.62], [-8.59, 2.03, 37.19], [-8.62, 5.43, 37.16], [-5.66, 3.71, 37.17], [-7.99, 0.18, 37.09], [-10.48, 5.83, 36.67], [-10.46, 1.58, 37.13], [-8.49, 2.2, 35.26], [-5.94, 3.71, 35.24], [-8.47, 5.19, 35.24], [-5.63, 0.08, 35.53], [-10.7, 5.45, 34.42], [-10.7, 2.01, 34.08], [-7.55, 0.19, 34.09], [-7.65, 3.69, 34.23], [-9.67, 0.14, 33.53], [-6.82, 5.14, 33.15], [-9.3, 3.66, 33.15], [-6.85, 2.23, 33.15], [-7.31, 0.14, 31.73], [-10.87, 5.1, 31.59], [-10.82, 2.18, 31.72], [-9.76, 0.09, 31.04], [-6.65, 5.46, 31.15], [-6.64, 1.89, 31.16], [-9.63, 3.67, 31.18], [-6.0, 3.68, 30.77], [-8.49, 2.19, 30.66], [-8.46, 5.1, 30.77], [-6.27, 5.86, 29.29], [-10.02, 3.62, 29.17], [-6.31, 1.55, 29.29], [-9.9, 0.19, 28.88], [-8.87, 2.09, 28.06], [-8.85, 5.52, 27.69], [-5.71, 3.7, 27.86], [-11.81, 3.65, 28.21], [-8.29, 3.69, 26.6], [-10.95, 5.09, 27.11], [-6.79, 0.31, 26.91], [-10.86, 2.11, 27.06]], "relaxed_positions_A": [[-6.09, 1.32, 7.03], [-8.11, 4.91, 7.05], [-8.11, 0.35, 7.71], [-6.09, 3.52, 7.92], [-8.12, 2.5, 8.67], [-6.09, 6.05, 8.7], [-6.09, 3.67, 10.29], [-8.11, 0.15, 10.27], [-8.12, 2.65, 11.02], [-6.09, 5.86, 11.24], [-8.12, 4.84, 11.97], [-6.09, 1.3, 11.97], [-6.09, 6.01, 13.63], [-8.12, 2.47, 13.63], [-8.12, 4.98, 14.35], [-6.09, 1.12, 14.58], [-8.12, 0.09, 15.3], [-6.09, 3.63, 15.3], [-6.09, 1.26, 16.96], [-8.12, 4.8, 16.96], [-8.12, 0.23, 17.68], [-6.09, 3.45, 17.9], [-8.12, 2.42, 18.62], [-6.09, 5.96, 18.62], [-6.09, 3.58, 20.28], [-8.12, 0.05, 20.28], [-8.09, 2.52, 20.98], [-6.11, 5.8, 21.26], [-8.1, 4.66, 21.95], [-6.08, 1.19, 21.93], [-6.27, 6.0, 23.71], [-7.97, 2.17, 23.73], [-8.12, 4.73, 24.31], [-5.92, 1.05, 24.74], [-9.54, 7.26, 26.43], [-5.92, 3.56, 25.36], [-2.03, 1.32, 7.03], [-4.05, 4.91, 7.05], [-4.06, 0.35, 7.71], [-2.03, 3.52, 7.92], [-4.06, 2.5, 8.67], [-2.03, 6.05, 8.7], [-2.03, 3.67, 10.29], [-4.06, 0.15, 10.27], [-4.06, 2.65, 11.02], [-2.03, 5.86, 11.24], [-4.06, 4.84, 11.97], [-2.03, 1.3, 11.97], [-2.03, 6.01, 13.63], [-4.06, 2.47, 13.63], [-4.06, 4.98, 14.35], [-2.03, 1.12, 14.58], [-4.06, 0.09, 15.3], [-2.03, 3.63, 15.3], [-2.03, 1.26, 16.96], [-4.06, 4.8, 16.96], [-4.06, 0.23, 17.68], [-2.03, 3.45, 17.9], [-4.06, 2.42, 18.62], [-2.03, 5.96, 18.62], [-2.03, 3.58, 20.28], [-4.06, 0.05, 20.28], [-4.08, 2.56, 21.01], [-2.01, 5.78, 21.23], [-4.09, 4.81, 21.97], [-2.08, 1.2, 21.92], [-1.93, 5.93, 23.58], [-4.22, 2.42, 23.54], [-4.06, 4.93, 24.31], [-2.05, 1.02, 24.47], [-4.02, 0.05, 24.84], [-2.12, 3.46, 24.73], [-10.15, 1.32, 7.03], [-12.17, 4.91, 7.05], [-12.17, 0.35, 7.71], [-10.15, 3.52, 7.92], [-12.17, 2.5, 8.67], [-10.15, 6.05, 8.7], [-10.15, 3.67, 10.29], [-12.17, 0.15, 10.27], [-0.0, 2.65, 11.02], [-10.15, 5.86, 11.24], [0.0, 4.84, 11.97], [-10.15, 1.3, 11.97], [-10.15, 6.01, 13.63], [0.0, 2.47, 13.63], [0.0, 4.98, 14.35], [-10.15, 1.12, 14.58], [0.0, 0.09, 15.3], [-10.15, 3.63, 15.3], [-10.15, 1.26, 16.96], [0.0, 4.8, 16.96], [0.0, 0.23, 17.68], [-10.15, 3.45, 17.9], [0.0, 2.42, 18.62], [-10.15, 5.96, 18.62], [-10.15, 3.58, 20.28], [0.0, 0.05, 20.28], [-0.0, 2.56, 20.99], [-10.13, 5.75, 21.24], [-12.13, 4.74, 22.01], [-10.13, 1.21, 21.88], [-9.99, 6.05, 23.61], [-0.07, 2.22, 23.48], [-12.18, 4.84, 24.39], [-10.23, 1.11, 24.38], [-12.14, 0.05, 25.24], [-10.18, 3.48, 24.29], [-3.25, 0.23, 37.67], [-0.82, 1.63, 37.73], [-0.79, 5.86, 37.71], [-11.89, 3.62, 37.57], [-2.61, 5.59, 37.15], [-2.63, 1.91, 37.11], [-11.85, 0.19, 37.12], [-2.0, 3.73, 37.05], [-4.49, 2.3, 36.63], [-4.47, 5.13, 37.09], [-2.5, 5.76, 35.22], [-12.13, 0.19, 35.2], [-2.49, 1.66, 35.19], [-11.82, 3.63, 35.49], [-4.71, 1.93, 34.38], [-4.72, 5.56, 34.04], [-1.56, 3.74, 34.04], [-1.66, 0.17, 34.19], [-3.69, 3.7, 33.49], [-0.83, 1.62, 33.1], [-3.31, 0.13, 33.11], [-0.86, 5.78, 33.11], [-1.32, 3.7, 31.7], [-4.88, 1.58, 31.63], [-4.86, 5.75, 31.72], [-3.78, 3.66, 31.13], [-0.63, 1.95, 31.12], [-0.64, 5.48, 31.15], [-3.68, 0.16, 31.17], [-12.2, 0.18, 30.81], [-2.52, 5.74, 30.66], [-2.48, 1.61, 30.64], [-0.37, 2.48, 29.35], [-3.93, 0.16, 29.16], [-0.36, 5.19, 29.25], [-3.92, 3.72, 28.96], [-2.64, 5.52, 28.18], [-2.73, 1.88, 28.19], [-11.76, 0.17, 27.38], [-5.65, 0.16, 28.17], [-2.07, 0.21, 26.96], [-4.74, 1.8, 27.15], [-1.27, 3.8, 27.13], [-4.64, 5.51, 27.13], [-9.34, 3.77, 37.67], [-6.9, 5.17, 37.73], [-6.88, 2.32, 37.71], [-5.8, 0.08, 37.57], [-8.69, 2.05, 37.15], [-8.72, 5.45, 37.11], [-5.76, 3.73, 37.12], [-8.09, 0.2, 37.05], [-10.58, 5.84, 36.63], [-10.56, 1.6, 37.09], [-8.59, 2.22, 35.22], [-6.04, 3.72, 35.2], [-8.57, 5.2, 35.19], [-5.73, 0.09, 35.49], [-10.8, 5.46, 34.38], [-10.8, 2.03, 34.04], [-7.65, 0.2, 34.04], [-7.75, 3.71, 34.19], [-9.77, 0.16, 33.49], [-6.92, 5.16, 33.1], [-9.4, 3.67, 33.11], [-6.95, 2.25, 33.11], [-7.39, 0.16, 31.66], [-11.0, 5.09, 31.55], [-10.94, 2.22, 31.71], [-9.85, 0.18, 31.04], [-6.74, 5.46, 31.11], [-6.73, 1.91, 31.12], [-9.75, 3.71, 31.14], [-6.11, 3.68, 30.74], [-8.61, 2.2, 30.67], [-8.56, 5.14, 30.74], [-6.39, 5.82, 29.24], [-10.08, 3.69, 29.12], [-6.38, 1.45, 29.28], [-9.99, 0.39, 28.96], [-9.0, 2.12, 27.9], [-8.86, 5.67, 27.82], [-5.79, 3.77, 27.84], [-11.88, 3.77, 28.18], [-8.28, 3.97, 26.62], [-10.99, 5.15, 27.06], [-6.96, -0.01, 26.86], [-10.97, 2.35, 27.0]], "largest_force_eV_per_A": 0.051}, "notes_on_the_results": {"warnings": ["The joined cell has rearranged, moving an atom of O in LaOF by 1.8 Å, and another search could end elsewhere.", "The crystals have begun to react or mix, and the values include that. These atoms have lost at least half of their shortest bonds to their own crystal, and are bonded to the other: 1 O of LaOF (from La to Bi).", "Alone, the slab of Bi₂Ru₂O₇ has rearranged, moving an atom of Bi by 1.4 Å. Its bare levels are that slab's, and the work is measured against it."]}, "run_times": ["structure search with the learned potential PET-MAD and D3 (196 atoms): 694 s on 16 vCPUs (AMD EPYC).", "r²SCAN+rVV10 potentials and edges of a bulk crystal in our DFT code (6 atoms): 4 s on 16 vCPUs (AMD EPYC).", "HSE06 band edges of a bulk crystal in our DFT code (6 atoms): 8 s on 16 vCPUs (AMD EPYC).", "r²SCAN+rVV10 relaxation of a slab in our DFT code, 6 runs (88 to 196 atoms): 74 to 2,310 s each on 16 vCPUs (Intel Xeon).", "r²SCAN+rVV10 single point of a slab in our DFT code, 2 runs (196 atoms): 341 to 432 s each on 60 vCPUs (AMD EPYC, Intel Xeon).", "r²SCAN+rVV10 single point of a slab in our DFT code, 3 runs (88 to 108 atoms): 104 to 187 s each on 16 vCPUs (AMD EPYC, Intel Xeon)."]}